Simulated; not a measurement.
{"formula": "Ba4PdTi2O10", "space_group": "Cmce", "property": "Bader charges", "method": {"name": "r²SCAN, with Bader's analysis of the density", "program": "our DFT code", "known_error": "In our tests on over 100 crystals, our DFT code's and VASP's mean charges of an element differed by 0.01 e in the median, and by about 0.3 e at most, in perchlorates, where our DFT code's match a calculation with all the electrons."}, "notes": ["Sites are numbered by element in the order of the structure's list, and are given only where an element's atoms differ by 0.05 e or more.", "A Bader charge is not an oxidation state: in a salt it's usually smaller, and in an alloy it also counts how the atoms share the space.", "Our own script averages the atoms' charges, and gives any maximum of the density on a bond between two like atoms of a non-metal or metalloid to those atoms.", "The remaining notes are on the crystal's structure and ground state.", "In our tests on compounds of Rh, Ir, Pd, Pt or Au with oxygen or a halogen, the gap in r²SCAN was typically 30 to 50% narrower than HSE06's, which may itself be too wide."], "structure": {"cell": {"a": 5.783, "b": 13.387, "c": 13.096}, "sites": [["Ba", "8f", 0, 0.0313, 0.3599], ["Ba", "8f", 0, 0.2348, 0.1036], ["Pd", "4a", 0, 0, 0], ["Ti", "8f", 0, 0.1356, 0.845], ["O", "8e", 0.25, 0.3768, 0.25], ["O", "8f", 0, 0.0353, 0.1502], ["O", "8f", 0, 0.2312, 0.3539], ["O", "16g", 0.2253, 0.1079, 0.962]], "relaxed_in": "r²SCAN", "starting_structure": "a guess, made by putting other elements into another crystal's structure, and relaxing or resizing it with learned potentials"}, "values": {"mean_charges_e": {"Ba": 1.6, "Pd": 1.36, "Ti": 2.27, "O": -1.23}, "charges_of_unlike_sites_e": {"O1": -1.29, "O2": -1.22, "O3": -1.26, "O4": -1.19}, "mean_basin_volumes_Å3": {"Ba": 23.1, "Pd": 10.6, "Ti": 6.9, "O": 13.7}}, "ground_state": {"method": "r²SCAN", "program": "our DFT code", "energy_above_hull_meV_per_atom": 0, "magnetic_order": "none"}, "run_times": {"this_property": ["Our DFT code, r²SCAN single point with Bader charges (34 atoms, 80 k-points): 20 s on 16 vCPUs (AMD EPYC)."]}}